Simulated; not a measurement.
{"property": "segregation of a dopant, solute or vacancy to a planar fault", "host": "ZnO", "host_structure": "wurtzite", "fault": "I1 stacking fault on (0 0 0 1)", "guest": "Li on a site of Zn, at a charge of −1", "series": ["Guests on sites of Zn at the I1 stacking fault on (0 0 0 1) in wurtzite ZnO"], "definition": "A segregation energy is that of the cell with the guest at a site, less that with it at the reference, 11.4 Å from the fault's middle. A negative one means that the fault binds the guest. The cell has a uniform background of opposite charge, and no free carriers. The record is for this charge alone, which needn't be the stable one. The fault is polar: in r²SCAN an electron's potential energy steps by −0.082 eV across it, as the height rises towards the cation face. So a negative guest lies 0.082 eV higher anywhere below the fault, until free carriers screen the step. Its energies are shifted to count from the crystal on the other side, with the repeated cell's own field taken out. Every method takes r²SCAN's step, so they agree more than they otherwise would.", "method": "r²SCAN, with plane waves and PAW, in a fixed periodic cell of 216 sites, in which the faults lie 23 Å apart and the guest 11.2 Å from its images. The learned potential PET-MAD, which knows no charge, relaxed 24 starts, with the guest or its neighbours pushed off each site. r²SCAN relaxed every atom, from each ideal site, shaken and without symmetry. The plane waves faded out smoothly about a cutoff of 540 eV, with Gaussian smearing of 0.01 eV, and energies are taken to zero width. The k-mesh was 2×2×1, shifted off Γ. The DFT code's search for lower electronic states ran on each final structure, and included magnetic ones. HSE06 and PBEsol repeated the main sites as single points on r²SCAN's structures, at 510 and 510 eV. The structures were scaled by 0.999 for PBEsol, which brings the pure host to that functional's own volume. There is no spin–orbit coupling, and no vibration or temperature. Neighbours are listed out to 2.40 Å, or to 1.22 times the nearest one's distance if that is more.", "known_errors": "No segregation energy has been checked against a measurement. Wider or longer cells moved ten guests' energies by 0.003 eV (3%) on average, and at most by 0.019. A search with about three times the starts, and harder shakes, changed one of 32 cases drawn at random by over 0.01 eV: an interstitial H, by 0.08. None of those guests had a lone pair.", "segregation_energy_on_the_site_nearest_the_fault's_middle_eV": {"r2SCAN": 0.067, "HSE06": 0.071, "PBEsol": 0.065}, "agreement": "The methods agree on the sign. They span 0.006, or 9% of their mean size.", "lowest_site_near_the_fault": {"height_ang": 4.23, "segregation_energy_eV": {"r2SCAN": 0.0, "HSE06": -0.006, "PBEsol": 0.004}}, "sites": [{"height_ang": -0.99, "segregation_energy_eV": {"r2SCAN": 0.067, "HSE06": 0.071, "PBEsol": 0.065}, "r2SCAN": {"without_the_guest": {"stacking": "cubic", "neighbours_ang": "3 O at 1.971, 1 O at 1.983", "bader_charge_e": 1.29}, "neighbours_ang": "3 O at 1.975, 1 O at 1.991", "move_off_the_site_ang": 0.01, "bader_charge_e": 0.9, "gap_on_a_mesh_that_misses_the_band_edges_eV": 1.71}}, {"height_ang": 1.62, "segregation_energy_eV": {"r2SCAN": 0.008, "HSE06": 0.007, "PBEsol": 0.009}, "r2SCAN": {"without_the_guest": {"stacking": "hexagonal", "neighbours_ang": "3 O at 1.971, 1 O at 1.978", "bader_charge_e": 1.28}, "neighbours_ang": "4 O at 1.974", "move_off_the_site_ang": 0.02, "bader_charge_e": 0.89, "gap_on_a_mesh_that_misses_the_band_edges_eV": 1.75}}, {"height_ang": -3.6, "segregation_energy_eV": {"r2SCAN": 0.086}, "r2SCAN": {"without_the_guest": {"stacking": "hexagonal", "neighbours_ang": "3 O at 1.971, 1 O at 1.978", "bader_charge_e": 1.29}, "neighbours_ang": "3 O at 1.973, 1 O at 1.978", "move_off_the_site_ang": 0.01, "bader_charge_e": 0.89, "gap_on_a_mesh_that_misses_the_band_edges_eV": 1.68}}, {"height_ang": 4.23, "segregation_energy_eV": {"r2SCAN": 0.0, "HSE06": -0.006, "PBEsol": 0.004}, "r2SCAN": {"without_the_guest": {"stacking": "hexagonal", "neighbours_ang": "3 O at 1.971, 1 O at 1.978", "bader_charge_e": 1.29}, "neighbours_ang": "3 O at 1.974, 1 O at 1.982", "move_off_the_site_ang": 0.01, "bader_charge_e": 0.89, "gap_on_a_mesh_that_misses_the_band_edges_eV": 1.74}}, {"height_ang": 9.44, "segregation_energy_eV": {"r2SCAN": 0.0}, "r2SCAN": {"without_the_guest": {"stacking": "hexagonal", "neighbours_ang": "3 O at 1.971, 1 O at 1.978", "bader_charge_e": 1.29}, "neighbours_ang": "3 O at 1.974, 1 O at 1.981", "move_off_the_site_ang": 0.01, "bader_charge_e": 0.89, "gap_on_a_mesh_that_misses_the_band_edges_eV": 1.7}}, {"height_ang": -11.42, "role": "the reference", "stands_at_eV": 0.082, "r2SCAN": {"without_the_guest": {"stacking": "hexagonal", "neighbours_ang": "3 O at 1.971, 1 O at 1.978", "bader_charge_e": 1.29}, "neighbours_ang": "3 O at 1.974, 1 O at 1.981", "move_off_the_site_ang": 0.02, "bader_charge_e": 0.89, "gap_on_a_mesh_that_misses_the_band_edges_eV": 1.68}}], "clean_fault_r2SCAN": {"energy_mJ_per_m2": 34.0, "expansion_along_the_normal_ang": 0.012, "volume_for_each_site_ang3": 11.82}, "perfect_crystal_r2SCAN": {"space_group": "P6_3mc (186)", "unstrained_cell_to_which_the_indices_refer": {"a_ang": 3.236, "b_ang": 3.236, "c_ang": 5.212, "alpha": 90.0, "beta": 90.0, "gamma": 120.0}, "bulk_modulus_at_fixed_shape_and_sites_GPa": 150, "unstrained_gap_eV": 1.26}, "structures_r2SCAN": {"about": "The atoms are those nearest the guest, in Å from it, with z along the fault's normal.", "cell_ang": [[9.707, -5.604, 0.0], [0.0, 11.208, 0.0], [-1.618, 0.934, 23.465]], "at_a_height_of_-0.99_ang": ["Li 0.000 0.000 0.000", "O 1.621 -0.936 -0.631", "O -1.621 -0.936 -0.631", "O 0.000 1.872 -0.631", "O 0.000 0.000 1.991", "Zn 1.599 -0.923 -2.560", "Zn -1.599 -0.923 -2.560", "Zn 0.000 1.846 -2.560", "Zn 0.000 -1.836 2.570", "Zn 1.590 0.918 2.570", "Zn -1.589 0.917 2.570", "Zn 1.591 2.768 -0.009", "Zn 3.192 -0.006 -0.009", "Zn -1.601 -2.761 -0.008", "Zn 1.602 -2.761 -0.008", "Zn -3.192 -0.006 -0.008", "Zn -1.591 2.768 -0.008", "O 0.000 0.000 -3.268"], "at_the_reference": ["Li 0.000 0.000 0.000", "O -1.620 -0.936 -0.630", "O 1.620 -0.935 -0.630", "O 0.000 1.871 -0.630", "O 0.000 0.000 1.981", "Zn 0.000 1.836 2.554", "Zn -1.590 -0.918 2.554", "Zn 1.590 -0.918 2.554", "Zn -1.598 -0.923 -2.559", "Zn 1.598 -0.923 -2.559", "Zn 0.000 1.846 -2.559", "Zn 1.591 2.768 -0.012", "Zn 3.193 -0.006 -0.012", "Zn -1.602 -2.762 -0.012", "Zn 1.602 -2.762 -0.012", "Zn -3.193 -0.006 -0.012", "Zn -1.591 2.769 -0.012", "O 0.000 0.000 -3.269"]}, "run_times": ["r²SCAN relaxation of the perfect crystal, in the DFT code (4 atoms): 13 s on 8 vCPUs (AMD EPYC).", "r²SCAN relaxation of a fault, with single points of it and of the perfect crystal, in the DFT code, 2 runs (18 to 38 atoms): 54 to 110 s each on 16 vCPUs (AMD EPYC).", "a search of a guest's sites and forms on the learned potential PET-MAD (216 atoms): 71 s on 16 vCPUs (AMD EPYC).", "r²SCAN runs of the wide cell without a guest, in the DFT code, 2 runs (216 atoms): 28 to 176 s each on 16 vCPUs (AMD EPYC).", "r²SCAN relaxation and single point of a guest at one site, in the DFT code, 6 runs (216 atoms): 305 to 468 s each on 16 vCPUs (AMD EPYC).", "HSE06 single points on r²SCAN's structures, in the DFT code (216 atoms): 99 s on one H100.", "PBEsol search for the perfect crystal's volume, in the DFT code (4 atoms): 4 s on 8 vCPUs (AMD EPYC).", "PBEsol single points on r²SCAN's structures, in the DFT code, 4 runs (216 atoms): 185 to 225 s each on 16 vCPUs (AMD EPYC)."]}